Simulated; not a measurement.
{"formula": "FrSr2IO6", "space_group": "R3", "property": "effective masses", "method": {"name": "r²SCAN without spin–orbit coupling or phonons, as the bare bands' conductivity masses, averaged over each edge's carriers at 300 K", "program": "The DFT code and BoltzTraP2 26.3.1"}, "notes": ["A carrier's mass is the harmonic mean over directions.", "The distance to the next band is the least at one k-point, among the states within 0.1 eV of the edge.", "Spin–orbit coupling on its heavy atoms can change the masses markedly.", "Coordinates of k are in the reciprocal axes of the conventional cell.", "The remaining notes are on the crystal's structure and ground state.", "Nearly all the compounds of Fr from which the hull is built are copies of like elements' compounds, so a missing competing phase is likelier than usual.", "The gap in r²SCAN is typically 20 to 30% too narrow, by our tests."], "caution": "Some of these results are doubtful; see the notes after them.", "structure": {"cell": {"a": 6.122, "c": 16.864}, "sites": [["Fr", "3a", 0, 0, 0], ["Sr", "3a", 0, 0, 0.2154], ["Sr", "3a", 0, 0, 0.7463], ["I", "3a", 0, 0, 0.5497], ["O", "9b", 0.0533, 0.2819, 0.4886], ["O", "9b", 0.1423, 0.7511, 0.2858]], "relaxed_in": "r²SCAN", "starting_structure": "a guess, made by putting other elements into another crystal's structure, with its cell estimated from like compounds, by learned potentials and a fit to DFT's volumes"}, "values": {"electron_mass_mₑ": 0.58, "electron_density_of_states_mass_mₑ": 0.56, "effective_density_of_conduction_states_at_300_K_per_cm3": 1e+19, "conduction_bottom_at": "Γ", "distance_to_the_next_conduction_band_eV": 2.69, "hole_mass_mₑ": 15, "hole_masses_by_direction_mₑ": {"in the ab plane": 11, "along c": 39}, "hole_density_of_states_mass_mₑ": 20, "effective_density_of_valence_states_at_300_K_per_cm3": 2.2e+21, "valence_top_at": "zone-boundary point k = (0, 0, 1.5)", "distance_to_the_next_valence_band_eV": 0.01}, "ground_state": {"method": "r²SCAN", "program": "dft", "energy_above_hull_meV_per_atom": 76, "magnetic_order": "none"}, "notes_on_the_results": {"notes": ["The valence band comes within 0.02 eV of its top at Γ too."], "on_the_method": {"known_error": "We have no test on bands as narrow as its holes', whose masses depend strongly on the functional, and whose real carriers often hop as small polarons, while in our tests the electrons' masses of 12 semiconductors were 8% off HSE06's."}}, "run_times": {"this_property": ["r²SCAN single point with band energies, 2 runs (10 atoms, 4×4×4 k-mesh): 15 s (bands at 60 k-points) and 16 s (bands at 58 k-points) on 4 vCPUs (AMD EPYC).", "r²SCAN single point with band energies, 3 runs (10 atoms, 4×4×4 k-mesh): from 18 s (bands at 197 k-points) to 37 s (bands at 320 k-points) on 16 vCPUs, summing to 76 s.", "BoltzTraP2, band interpolation and Boltzmann transport (10 atoms, 4 bands, 283 irreducible k-points): 6 s on 4 vCPUs (Intel Xeon).", "Together these used 23 vCPU-minutes."]}}